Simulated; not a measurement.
{"series": "Selective deposition: MoCl₅ [molybdenum pentachloride] on a layer of BuSH [butanethiol] on each surface", "what_changes": "the surface", "about": "These values are gathered from the members' own records, and the series may have further members that aren't given here. A pair of members is compared in the methods that have both. The methods disagree on it if two put it in opposite orders, each by more than any stated margin, and it's otherwise too close to tell if one is within that margin. Signs are counted likewise. A percentage is null where the mean size is within the margin. Agreement between methods doesn't show that they're right.", "quantities": [{"quantity": "the whole precursor's adsorption energy on the full layer, in eV", "methods_and_checks": ["Plane-wave PAW DFT on slabs in the DFT code. Learned potentials proposed the structures, r²SCAN+rVV10 converged them, and any other method is a single point on those. Energies have no zero-point terms. Each member has the fastest of its searched reactions, by transition-state theory at 250 °C and 10 Pa, so the sort can change along the series. A product can fall back until its by-product leaves, or until a further step uses it up, which is assumed to take a second. An H atom that splits off an arriving molecule on a metal is assumed not to return. The layer is one packing in a small periodic cell, on an ideal slab, and a missing molecule repeats in every cell. A real layer has a range of gaps, and boundaries and dirt, and can spread aside to make room. A co-reactant can also change it, as by hydrolysing a silane's remaining ligands. So these numbers don't say whether a real film grows. No barrier in a layer has been checked against a measurement. Forty cases on layers were searched again, from another seed and with twice the effort. In r²SCAN+rVV10, 76 bound states moved by 0.06 eV on average (5% of the binding), and three were lower by 0.2 to 0.9 eV. 126 reactions' tops moved by 0.15 eV (13% of their mean distance from the gas's level): 12 were lower by 0.2 to 1.3 eV, and 14 higher by 0.2 to 1.0. So the fastest rate at 250 °C moved over a hundredfold on 17 of 75 faces. Both searches share their potentials and their rules for sites, and can miss the same path. These are calculated steps on ideal slabs, and no forecast of whether or where a film grows, even where the methods agree. A rule that we built on such steps called 22 of 50 published cases of selective deposition rightly (44%), where always saying “no selectivity” gets 25."], "members": [{"member": "Cu₂O(100) with 5.6 bridging OH per nm² (a model of copper's native oxide)", "note": "It's held by a transfer of charge, with no bond, and so this depends on its coverage.", "r²SCAN+rVV10": -0.96, "rev-vdW-DF2": -0.76, "optB88-vdW": -0.99, "HSE06-D3(BJ)": -0.68}, {"member": "Mo(110), with half a layer of O in threefold hollows (2×1)", "note": "It's held by a transfer of charge, with no bond, and so this depends on its coverage.", "r²SCAN+rVV10": -1.64, "rev-vdW-DF2": -1.31, "optB88-vdW": -1.56}, {"member": "Ru(0001), with a quarter layer of O in hcp hollows (2×2)", "note": "It's held by a transfer of charge, with no bond, and so this depends on its coverage.", "r²SCAN+rVV10": -1.41, "rev-vdW-DF2": -1.04, "optB88-vdW": -1.27}, {"member": "Si(100)-(2×1), with one NH₂ and one H on each dimer, and every NH₂ on the same side of the row", "r²SCAN+rVV10": -0.66, "rev-vdW-DF2": -0.63, "HSE06-D3(BJ)": -0.63}, {"member": "W(110), with half a layer of O in threefold hollows (2×1)", "note": "It's held by a transfer of charge, with no bond, and so this depends on its coverage.", "r²SCAN+rVV10": -1.49, "rev-vdW-DF2": -1.14, "optB88-vdW": -1.37}, {"member": "aminated monoclinic HfO₂(001), with 3.8 bridging NH₂ and 3.8 bridging OH per nm²", "r²SCAN+rVV10": -0.46, "rev-vdW-DF2": -0.4, "optB88-vdW": -0.6, "HSE06-D3(BJ)": -0.55}, {"member": "amorphous HfO₂ with 6.7 F per nm²", "r²SCAN+rVV10": -0.77, "rev-vdW-DF2": -0.7, "optB88-vdW": -0.96, "HSE06-D3(BJ)": -0.8}, {"member": "amorphous HfO₂ with 6.7 OH per nm²", "r²SCAN+rVV10": -1.63, "rev-vdW-DF2": -1.4, "optB88-vdW": -1.67, "HSE06-D3(BJ)": -1.73}, {"member": "amorphous MoO₃ with 4.1 OH per nm² (a model of molybdenum's native oxide)", "r²SCAN+rVV10": -0.74, "rev-vdW-DF2": -0.69, "optB88-vdW": -0.97, "HSE06-D3(BJ)": -0.9}, {"member": "amorphous Ta₂O₅ with 4.7 OH per nm²", "r²SCAN+rVV10": -1.4, "rev-vdW-DF2": -1.25, "optB88-vdW": -1.5, "HSE06-D3(BJ)": -1.5}, {"member": "amorphous TiO₂ with 4.1 OH per nm²", "r²SCAN+rVV10": -1.62, "rev-vdW-DF2": -1.45, "optB88-vdW": -1.68, "HSE06-D3(BJ)": -1.83}, {"member": "amorphous WO₃ with 4.1 OH per nm² (a model of tungsten's native oxide)", "r²SCAN+rVV10": -0.67, "rev-vdW-DF2": -0.55, "optB88-vdW": -0.85, "HSE06-D3(BJ)": -0.8}, {"member": "bare Co(0001)", "note": "It's held by a transfer of charge, with no bond, and so this depends on its coverage.", "r²SCAN+rVV10": -1.23, "rev-vdW-DF2": -1.01, "optB88-vdW": -1.2}, {"member": "bare CoSi₂(111), ending in a Si–Co–Si trilayer", "note": "It's held by a transfer of charge, with no bond, and so this depends on its coverage.", "r²SCAN+rVV10": -1.8, "rev-vdW-DF2": -1.49, "optB88-vdW": -1.83}, {"member": "bare Cu(100)", "note": "It's held by a transfer of charge, with no bond, and so this depends on its coverage.", "r²SCAN+rVV10": -1.44, "rev-vdW-DF2": -1.13, "optB88-vdW": -1.31}, {"member": "bare Cu(111)", "note": "It's held by a transfer of charge, with no bond, and so this depends on its coverage.", "r²SCAN+rVV10": -1.27, "rev-vdW-DF2": -1.06, "optB88-vdW": -1.26}, {"member": "bare Mo(110)", "note": "It binds more strongly beyond a barrier to its entry. It's held by a transfer of charge, with no bond, and so this depends on its coverage.", "r²SCAN+rVV10": -1.75, "rev-vdW-DF2": -1.33, "optB88-vdW": -1.53}, {"member": "bare NiAl(110)", "note": "It's held by a transfer of charge, with no bond, and so this depends on its coverage.", "r²SCAN+rVV10": -1.27, "rev-vdW-DF2": -1.04, "optB88-vdW": -1.27}, {"member": "bare NiSi(010), in the setting Pnma, whose b is the shortest axis", "note": "It's held by a transfer of charge, with no bond, and so this depends on its coverage.", "rev-vdW-DF2": -1.3, "optB88-vdW": -1.61}, {"member": "bare Rh(111)", "note": "It's held by a transfer of charge, with no bond, and so this depends on its coverage.", "r²SCAN+rVV10": -1.13, "rev-vdW-DF2": -0.9}, {"member": "bare Ru(0001)", "note": "It's held by a transfer of charge, with no bond, and so this depends on its coverage.", "r²SCAN+rVV10": -1.62, "rev-vdW-DF2": -1.33, "optB88-vdW": -1.54}, {"member": "bare Ta(110)", "note": "It binds more strongly beyond a barrier to its entry. It's held by a transfer of charge, with no bond, and so this depends on its coverage.", "r²SCAN+rVV10": -2.05, "optB88-vdW": -1.91}, {"member": "bare TiN(100)", "note": "It's held by a transfer of charge, with no bond, and so this depends on its coverage.", "r²SCAN+rVV10": -1.02, "rev-vdW-DF2": -0.77, "optB88-vdW": -1.0}, {"member": "bare W(110)", "note": "It's held by a transfer of charge, with no bond, and so this depends on its coverage.", "r²SCAN+rVV10": -1.62, "rev-vdW-DF2": -1.31, "optB88-vdW": -1.51}, {"member": "bare amorphous HfO₂", "r²SCAN+rVV10": -2.77, "rev-vdW-DF2": -2.3, "optB88-vdW": -2.55, "HSE06-D3(BJ)": -2.94}, {"member": "dried amorphous SiO₂, with strained, exposed Si and 1.4 free OH per nm²", "r²SCAN+rVV10": -0.95, "rev-vdW-DF2": -0.73, "optB88-vdW": -0.98, "HSE06-D3(BJ)": -1.04}, {"member": "hydroxylated hexagonal La₂O₃(0001), with 10.0 OH per nm²", "r²SCAN+rVV10": -0.53, "rev-vdW-DF2": -0.47, "optB88-vdW": -0.66, "HSE06-D3(BJ)": -0.46}, {"member": "hydroxylated monoclinic HfO₂(-111), with 2.3 terminal OH and 2.3 bridging OH per nm²", "r²SCAN+rVV10": -1.67, "rev-vdW-DF2": -1.39, "optB88-vdW": -1.69, "HSE06-D3(BJ)": -1.89}, {"member": "hydroxylated monoclinic ZrO₂(-111), with 4.5 bridging OH per nm²", "r²SCAN+rVV10": -2.35, "rev-vdW-DF2": -2.1, "optB88-vdW": -2.39, "HSE06-D3(BJ)": -2.66}, {"member": "hydroxylated wurtzite ZnO(0001), with 5.6 bridging OH per nm²", "r²SCAN+rVV10": -0.47, "rev-vdW-DF2": -0.39, "optB88-vdW": -0.59, "HSE06-D3(BJ)": -0.37}, {"member": "wurtzite CoO(0001) with 5.7 bridging OH per nm² (a model of cobalt's native oxide)", "note": "On the cobalt oxide, rev-vdW-DF2 and optB88-vdW nearly close the slab's gap (to 0.1 and 0.2 eV, against 0.9 in r²SCAN+rVV10 and 2.6 in HSE06-D3(BJ)), so their values there deserve less trust. For two layers' loss by heat they put the products 0.4 to 1.1 eV (18 to 36%) below r²SCAN+rVV10's, where HSE06-D3(BJ) put them 0.3 eV above.", "r²SCAN+rVV10": -0.74, "rev-vdW-DF2": -0.72, "optB88-vdW": -0.9, "HSE06-D3(BJ)": -0.32}]}, {"quantity": "the energy of the fastest reaction's top on the full layer, from the reactants, in eV"}, {"quantity": "the whole precursor's adsorption energy on the layer with one molecule missing, in eV", "methods_and_checks": ["Plane-wave PAW DFT on slabs in the DFT code. Learned potentials proposed the structures, r²SCAN+rVV10 converged them, and any other method is a single point on those. Energies have no zero-point terms. Each member has the fastest of its searched reactions, by transition-state theory at 250 °C and 10 Pa, so the sort can change along the series. A product can fall back until its by-product leaves, or until a further step uses it up, which is assumed to take a second. An H atom that splits off an arriving molecule on a metal is assumed not to return. The layer is one packing in a small periodic cell, on an ideal slab, and a missing molecule repeats in every cell. A real layer has a range of gaps, and boundaries and dirt, and can spread aside to make room. A co-reactant can also change it, as by hydrolysing a silane's remaining ligands. So these numbers don't say whether a real film grows. No barrier in a layer has been checked against a measurement. Forty cases on layers were searched again, from another seed and with twice the effort. In r²SCAN+rVV10, 76 bound states moved by 0.06 eV on average (5% of the binding), and three were lower by 0.2 to 0.9 eV. 126 reactions' tops moved by 0.15 eV (13% of their mean distance from the gas's level): 12 were lower by 0.2 to 1.3 eV, and 14 higher by 0.2 to 1.0. So the fastest rate at 250 °C moved over a hundredfold on 17 of 75 faces. Both searches share their potentials and their rules for sites, and can miss the same path. These are calculated steps on ideal slabs, and no forecast of whether or where a film grows, even where the methods agree. A rule that we built on such steps called 22 of 50 published cases of selective deposition rightly (44%), where always saying “no selectivity” gets 25."], "members": [{"member": "Cu₂O(100) with 5.6 bridging OH per nm² (a model of copper's native oxide)", "r²SCAN+rVV10": -1.71, "rev-vdW-DF2": -0.93, "optB88-vdW": -1.19, "HSE06-D3(BJ)": -1.62}, {"member": "Mo(110), with half a layer of O in threefold hollows (2×1)", "note": "It's held by a transfer of charge, with no bond, and so this depends on its coverage.", "r²SCAN+rVV10": -1.68, "rev-vdW-DF2": -1.31, "optB88-vdW": -1.54}, {"member": "Ru(0001), with a quarter layer of O in hcp hollows (2×2)", "note": "It's held by a transfer of charge, with no bond, and so this depends on its coverage.", "rev-vdW-DF2": -1.22, "optB88-vdW": -1.47}, {"member": "Si(100)-(2×1), with one NH₂ and one H on each dimer, and every NH₂ on the same side of the row", "r²SCAN+rVV10": -1.16, "rev-vdW-DF2": -1.12, "optB88-vdW": -1.39, "HSE06-D3(BJ)": -1.26}, {"member": "W(110), with half a layer of O in threefold hollows (2×1)", "note": "It's held by a transfer of charge, with no bond, and so this depends on its coverage.", "r²SCAN+rVV10": -1.87, "rev-vdW-DF2": -1.4, "optB88-vdW": -1.7}, {"member": "aminated monoclinic HfO₂(001), with 3.8 bridging NH₂ and 3.8 bridging OH per nm²", "r²SCAN+rVV10": -1.3, "optB88-vdW": -1.45, "HSE06-D3(BJ)": -1.5}, {"member": "amorphous HfO₂ with 6.7 F per nm²", "r²SCAN+rVV10": -1.09, "rev-vdW-DF2": -0.9, "optB88-vdW": -1.21, "HSE06-D3(BJ)": -1.21}, {"member": "amorphous HfO₂ with 6.7 OH per nm²", "r²SCAN+rVV10": -1.68, "rev-vdW-DF2": -1.5, "optB88-vdW": -1.74, "HSE06-D3(BJ)": -1.84}, {"member": "amorphous MoO₃ with 4.1 OH per nm² (a model of molybdenum's native oxide)", "rev-vdW-DF2": -0.79, "optB88-vdW": -1.11, "HSE06-D3(BJ)": -1.12}, {"member": "amorphous Ta₂O₅ with 4.7 OH per nm²", "r²SCAN+rVV10": -1.5, "rev-vdW-DF2": -1.38, "optB88-vdW": -1.61, "HSE06-D3(BJ)": -1.61}, {"member": "amorphous TiO₂ with 4.1 OH per nm²", "r²SCAN+rVV10": -1.82, "rev-vdW-DF2": -1.64, "optB88-vdW": -1.82, "HSE06-D3(BJ)": -1.97}, {"member": "amorphous WO₃ with 4.1 OH per nm² (a model of tungsten's native oxide)", "r²SCAN+rVV10": -1.34, "rev-vdW-DF2": -1.21, "optB88-vdW": -1.55, "HSE06-D3(BJ)": -1.53}, {"member": "bare CoSi₂(111), ending in a Si–Co–Si trilayer", "r²SCAN+rVV10": -2.59, "rev-vdW-DF2": -1.97, "optB88-vdW": -2.16}, {"member": "bare Cu(100)", "note": "It binds more strongly beyond a barrier to its entry. It's held by a transfer of charge, with no bond, and so this depends on its coverage.", "r²SCAN+rVV10": -1.96, "rev-vdW-DF2": -1.52, "optB88-vdW": -1.8}, {"member": "bare Cu(110)", "note": "It binds more strongly beyond a barrier to its entry. It's held by a transfer of charge, with no bond, and so this depends on its coverage.", "r²SCAN+rVV10": -1.62, "rev-vdW-DF2": -1.21, "optB88-vdW": -1.42}, {"member": "bare Cu(111)", "note": "It binds more strongly beyond a barrier to its entry. It's held by a transfer of charge, with no bond, and so this depends on its coverage.", "r²SCAN+rVV10": -1.76, "rev-vdW-DF2": -1.38, "optB88-vdW": -1.65}, {"member": "bare Mo(110)", "note": "It binds more strongly beyond a barrier to its entry. It's held by a transfer of charge, with no bond, and so this depends on its coverage.", "r²SCAN+rVV10": -2.23, "rev-vdW-DF2": -1.7, "optB88-vdW": -1.92}, {"member": "bare NiAl(110)", "note": "It's held by a transfer of charge, with no bond, and so this depends on its coverage.", "r²SCAN+rVV10": -1.68, "rev-vdW-DF2": -1.32, "optB88-vdW": -1.61}, {"member": "bare NiSi(010), in the setting Pnma, whose b is the shortest axis", "r²SCAN+rVV10": -2.11, "rev-vdW-DF2": -1.57, "optB88-vdW": -1.74}, {"member": "bare Rh(111)", "note": "It's held by a transfer of charge, with no bond, and so this depends on its coverage.", "r²SCAN+rVV10": -1.4, "rev-vdW-DF2": -1.19, "optB88-vdW": -1.42}, {"member": "bare Ru(0001)", "note": "It binds more strongly beyond a barrier to its entry. It's held by a transfer of charge, with no bond, and so this depends on its coverage.", "r²SCAN+rVV10": -2.11, "optB88-vdW": -1.95}, {"member": "bare Ta(110)", "note": "It binds more strongly beyond a barrier to its entry. It's held by a transfer of charge, with no bond, and so this depends on its coverage.", "r²SCAN+rVV10": -2.31, "rev-vdW-DF2": -1.91, "optB88-vdW": -2.25}, {"member": "bare TiN(100)", "note": "It's held by a transfer of charge, with no bond, and so this depends on its coverage.", "r²SCAN+rVV10": -1.16, "rev-vdW-DF2": -0.91, "optB88-vdW": -1.15}, {"member": "bare W(110)", "note": "It binds more strongly beyond a barrier to its entry. It's held by a transfer of charge, with no bond, and so this depends on its coverage.", "r²SCAN+rVV10": -2.2, "rev-vdW-DF2": -1.75, "optB88-vdW": -2.05}, {"member": "hydroxylated hexagonal La₂O₃(0001), with 10.0 OH per nm²", "r²SCAN+rVV10": -0.84, "rev-vdW-DF2": -0.75, "optB88-vdW": -1.04, "HSE06-D3(BJ)": -0.77}, {"member": "hydroxylated monoclinic HfO₂(-111), with 2.3 terminal OH and 2.3 bridging OH per nm²", "r²SCAN+rVV10": -2.12, "rev-vdW-DF2": -1.89, "optB88-vdW": -2.16, "HSE06-D3(BJ)": -2.36}, {"member": "hydroxylated monoclinic ZrO₂(-111), with 4.5 bridging OH per nm²", "r²SCAN+rVV10": -2.29, "rev-vdW-DF2": -2.05, "optB88-vdW": -2.31, "HSE06-D3(BJ)": -2.58}, {"member": "hydroxylated wurtzite ZnO(0001), with 5.6 bridging OH per nm²", "r²SCAN+rVV10": -2.06, "rev-vdW-DF2": -1.67, "optB88-vdW": -1.95, "HSE06-D3(BJ)": -2.23}, {"member": "wurtzite CoO(0001) with 5.7 bridging OH per nm² (a model of cobalt's native oxide)", "note": "It binds more strongly beyond a barrier to its entry. It's held by a transfer of charge, with no bond, and so this depends on its coverage. On the cobalt oxide, rev-vdW-DF2 and optB88-vdW nearly close the slab's gap (to 0.1 and 0.2 eV, against 0.9 in r²SCAN+rVV10 and 2.6 in HSE06-D3(BJ)), so their values there deserve less trust. For two layers' loss by heat they put the products 0.4 to 1.1 eV (18 to 36%) below r²SCAN+rVV10's, where HSE06-D3(BJ) put them 0.3 eV above.", "r²SCAN+rVV10": -1.08, "rev-vdW-DF2": -0.96, "optB88-vdW": -1.22, "HSE06-D3(BJ)": -0.47}]}, {"quantity": "the energy of the fastest reaction's top on the layer with one molecule missing, from the reactants, in eV"}]}